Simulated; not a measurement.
{"formula": "Fr2LiEuAt6", "space_group": "Fm-3m", "property": "Bader charges", "method": {"name": "r²SCAN+rVV10, with Bader's analysis of the density", "program": "our DFT code", "known_error": "In our tests on over 100 crystals, our DFT code's and VASP's mean charges of an element differed by 0.01 e in the median, and by about 0.3 e at most, in perchlorates, where our DFT code's match a calculation with all the electrons."}, "notes": ["A Bader charge is not an oxidation state: in a salt it's usually smaller, and in an alloy it also counts how the atoms share the space.", "Our own script averages the atoms' charges, and gives any maximum of the density on a bond between two like atoms of a non-metal or metalloid to those atoms.", "Electrons between the atoms, as in an electride, count as an atom's unless the density has a maximum there.", "The values leave out spin–orbit coupling.", "The remaining notes are on the crystal's structure and ground state.", "Nearly all the compounds of At and Fr from which the hull is built are copies of like elements' compounds, so a missing competing phase is likelier than usual.", "r²SCAN puts Eu's filled 4f levels too high, which narrows the gap of a compound of divalent Eu or closes it, and its volume can be 5% too small. Spin–orbit coupling, left out unless a result names it, is strong in At. In our r²SCAN tests it raised four astatides' formation energies by 0.2 eV per At atom, lowered KAtF₄'s by as much, and narrowed the astatides' gaps by up to 0.9 eV."], "caution": "The crystal's structure or ground state is in some doubt; see the notes after the results.", "values": {"mean_charges_e": {"Fr": 0.84, "Li": 0.9, "Eu": 1.58, "At": -0.69}, "mean_basin_volumes_Å3": {"Fr": 48.6, "Li": 4.1, "Eu": 20.3, "At": 57.7}}, "structure": {"cell": {"a": 12.326}, "sites": [["Fr", "8c", 0.25, 0.25, 0.25], ["Li", "4a", 0, 0, 0], ["Eu", "4b", 0.5, 0.5, 0.5], ["At", "24e", 0.2426, 0, 0]], "relaxed_in": "r²SCAN+rVV10", "starting_structure": "a guess, made by putting other elements into another crystal's structure, with its cell estimated from like compounds, by learned potentials and a fit to DFT's volumes"}, "ground_state": {"method": "r²SCAN+rVV10", "program": "our DFT code", "energy_above_hull_meV_per_atom": 17, "magnetic_order": "ferromagnetic", "kind_of_order_is_decided_in_this_method": false}, "notes_on_the_results": {"notes": ["The remaining notes are on the crystal's structure and ground state.", "A distortion to a lower symmetry strains the crystal by up to 1.5%, which is averaged out in the structure that is given.", "r²SCAN+rVV10 can choose the wrong magnetic order in a metal."]}, "run_times": {"this_property": ["Our DFT code, r²SCAN+rVV10 single point with Bader charges (40 atoms, 64 k-points, spin-polarised): 21 min on 32 vCPUs (Intel Xeon)."]}}